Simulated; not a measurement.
{"material": "Pbca HfO₂(001) on I4/mmm Ba₂ZrS₄(001)", "family": "junctions of semiconductors and insulators", "design": {"substrate": "Ba2ZrS4", "film": "HfO2 Pbca", "fit": 1}, "method": "One abrupt interface between two stoichiometric slabs in vacuum, at 0 K, with the film strained to the substrate. Indices are on the axes of each space group's standard setting. Each crystal was relaxed beforehand in r²SCAN+rVV10 in VASP. The learned potential PET-MAD ranked its faces and endings, and with D3 chose the arrangement, and but for magnetic metals and some other magnets set the film's thinning and inner displacements and each slab's far face, which DFT holds as they are. r²SCAN+rVV10 in our DFT code (PAW, 480 eV, dipole correction) relaxed up to 6 Å on each side of the interface, and the same atoms of each slab alone, for up to three pairs of endings. The values are those of the pair with the highest work of separation less the cost of its two cuts, which is the potential's less what the bare slabs gain in DFT. Band edges are those of the unstrained bulk crystals in HSE06, plus any spin–orbit shift from r²SCAN in VASP, lined up by the atoms' potentials in each slab's middle, and followed to the interface along any field there.", "check_against_measurements": {"summary": "The valence offsets were compared with published measurements on 103 pairs, whatever face was measured, and the conduction offsets on 40, many of them derived from measured gaps. They were 0.91 and 0.93 eV off (root mean square). Half of the valence offsets were within 0.38 eV, but 19 missed by over 1 eV, and the worst by 3.9 eV. Sorted afterwards, those with a face that is said to be made neutral by a partly filled plane, or with a warning of a field, did no better than predicting no change, and those with a gap of over 6 eV were about 1.2 eV off. The work and the dipole are unchecked. About a fifth of the library was added after this comparison: most of its magnets, ordered alloys and semimetals, every crystal of over 24 atoms, and those with Pr, Nd or a noble gas.", "properties": {"valence offset": {"bar": "missed, with a mean error in a change of 0.92 eV, against a bar of 0.35 and 1.76 for predicting no change", "least_change_taken_as_resolved": "0.95 eV"}, "conduction offset": {"bar": "missed, with a mean error in a change of 0.70 eV, against a bar of 0.35 and 1.42 for predicting no change", "least_change_taken_as_resolved": "0.95 eV"}}}, "known_limit": "Our DFT code often warns that a k-mesh, which is shifted off Γ, lacks the crystal's symmetry. For 107 bulk crystals with that warning, the HSE06 gaps were within 0.1 eV of VASP's. Its effect on the slabs is untested.", "warnings": ["Nothing tests how far the two crystals would react in time, or whether this interface could be grown. Other faces, endings or oxygen contents can give very different values."], "caution": "Some of these results are doubtful; see the notes after them.", "substrate": {"formula": "Ba2ZrS4", "space_group": "I4/mmm", "lattice_lengths_A": [4.958, 4.958, 15.764], "face": "(001)", "cells_in_the_ending": 1, "outer_planes_before_relaxing": "S, Ba at 0.3 Å, ZrS₂ at 2.6 Å", "on_the_relaxed_bare_face": "each element's outermost atom lies at a depth of 0.0 Å for S, 0.4 Å for Ba and 2.5 Å for Zr", "hse06_gap_eV": 1.36, "r2scan_rvv10_gap_without_spin_orbit_coupling_eV": 0.9, "spin_orbit_coupling_included": true, "bare_ionisation_energy_eV": 4.93, "bare_electron_affinity_eV": 3.57}, "film": {"formula": "HfO2", "space_group": "Pbca", "lattice_lengths_A": [5.037, 9.968, 5.214], "face": "(001)", "cells_in_the_ending": 1, "outer_planes_before_relaxing": "O₂, O₂ at 0.6 Å, Hf₂ at 1.1 Å, Hf₂ at 1.4 Å (the cut goes through a plane of O₄, and leaves it partly filled, with O₂)", "on_the_relaxed_bare_face": "each element's outermost atom lies at a depth of 0.0 Å for O and 1.0 Å for Hf", "note": "The lattice lengths are the unstrained crystal's, and the bare levels the strained film's.", "hse06_gap_eV": 6.01, "r2scan_rvv10_gap_without_spin_orbit_coupling_eV": 4.88, "spin_orbit_coupling_included": true, "bare_ionisation_energy_eV": 9.19, "bare_electron_affinity_eV": 3.18}, "fit": "1 cell of HfO₂(001) on 2 of Ba₂ZrS₄(001), with [100] along [010], in 49.2 Å² and 126 atoms; the film is strained by −0.5% and −1.6% in the plane and +0.8% along its normal", "values": {"valence_offset_eV": -1.2, "conduction_offset_eV": 3.45, "work_of_separation_J_per_m2": 1.0, "shortest_distance_across_A": 2.54, "interface_dipole_eV": 3.05, "alignment": "straddling (type I), with the lower conduction edge in Ba₂ZrS₄ and the higher valence edge in Ba₂ZrS₄"}, "standard_errors": {}, "definitions": {"valence_offset_eV": "The film's valence edge less the substrate's.", "conduction_offset_eV": "The film's conduction edge less the substrate's.", "work_of_separation_J_per_m2": "The energy to part the interface into two relaxed slabs, with the film still strained.", "shortest_distance_across_A": "The shortest distance between an atom of the substrate and one of the film.", "interface_dipole_eV": "How far joining raises the film's levels against the substrate's, from where a common vacuum level puts them."}, "search": ["the learned potential PET-MAD, with D3's dispersion, relaxed 32 placings, and has a work of separation of 0.95 J/m² for this one", "Ba₂ZrS₄ ends, before relaxing and in one cell of its face, in S, Ba at 0.3 Å, ZrS₂ at 2.6 Å", "HfO₂ ends, before relaxing and in one cell of its face, in O₂, O₂ at 0.6 Å, Hf₂ at 1.1 Å, Hf₂ at 1.4 Å (the cut goes through a plane of O₄, and leaves it partly filled, with O₂)"], "other_endings": [], "bonding": "shortest distance across 2.54 Å (Hf–S, the film's atom first); contacts within 1.17 times their covalent radii and 0.7 Å of both atoms' shortest: Hf–S 4.1 per nm² at 2.54–3.01 Å, O–Ba 8.1 per nm² at 2.56–2.64 Å", "structure": {"cell_A": [[4.958, 0.0, 0.0], [0.0, 9.917, 0.0], [0.0, 0.0, 53.76]], "symbols": "S Ba Zr S S Ba S S Ba Zr S S Ba S S Ba Zr S S Ba S S Ba Zr S S Ba S S Ba Zr S S Ba S S Ba Zr S S Ba S O O O O Hf Hf Hf Hf O O O O O O O O Hf Hf Hf Hf O O O O O O O O Hf Hf Hf Hf O O O O O O O O Hf Hf Hf Hf O O O O O O O O Hf Hf Hf Hf O O O O O O O O Hf Hf Hf Hf O O O O O O O O Hf Hf Hf Hf O O O O", "substrate_atoms": 42, "positions_from_the_learned_potential_A": [[4.95, 4.95, 6.67], [2.49, 2.48, 7.11], [0.0, 4.96, 9.21], [2.48, 4.96, 9.25], [0.01, 2.48, 9.25], [2.48, 2.48, 11.48], [0.0, 0.0, 11.83], [2.48, 2.48, 14.55], [0.0, 0.0, 14.89], [2.48, 2.48, 17.13], [4.96, 2.48, 17.13], [2.48, 4.96, 17.13], [4.96, 4.96, 19.36], [2.48, 2.48, 19.71], [4.96, 4.96, 22.43], [2.48, 2.48, 22.77], [0.13, 9.91, 25.07], [2.6, 9.91, 24.87], [0.02, 2.48, 25.0], [2.52, 2.46, 27.05], [0.62, 0.05, 27.59], [4.95, 9.91, 6.67], [2.49, 7.44, 7.11], [0.0, 9.91, 9.21], [2.48, 9.91, 9.25], [0.01, 7.44, 9.25], [2.48, 7.44, 11.48], [0.0, 4.96, 11.83], [2.48, 7.44, 14.55], [0.0, 4.96, 14.89], [2.48, 7.44, 17.13], [4.96, 7.44, 17.13], [2.48, 9.92, 17.13], [4.96, 9.92, 19.36], [2.48, 7.44, 19.71], [4.96, 9.92, 22.43], [2.48, 7.44, 22.77], [4.84, 4.95, 25.06], [2.36, 4.95, 24.87], [4.94, 7.44, 25.0], [2.43, 7.41, 27.05], [4.35, 5.01, 27.58], [1.34, 3.82, 47.09], [3.61, 8.77, 47.09], [0.87, 0.98, 46.8], [4.08, 5.94, 46.8], [2.5, 5.0, 46.06], [2.46, 0.04, 46.06], [0.27, 2.61, 45.87], [4.68, 7.56, 45.87], [1.66, 6.72, 45.48], [3.29, 1.76, 45.48], [1.31, 4.03, 44.57], [3.64, 8.99, 44.57], [3.81, 4.0, 44.72], [1.15, 8.96, 44.72], [4.18, 6.61, 44.08], [0.77, 1.65, 44.09], [2.56, 2.68, 43.58], [2.4, 7.64, 43.58], [0.04, 4.94, 43.19], [4.92, 9.9, 43.19], [3.1, 0.94, 42.7], [1.85, 5.9, 42.7], [3.76, 3.59, 42.14], [1.19, 8.55, 42.14], [1.29, 3.54, 41.97], [3.67, 8.5, 41.97], [0.56, 0.92, 41.38], [4.39, 5.87, 41.38], [2.51, 4.95, 40.92], [2.44, 9.91, 40.92], [4.93, 2.67, 40.55], [0.03, 7.62, 40.55], [1.91, 6.7, 40.08], [3.04, 1.74, 40.09], [1.23, 4.04, 39.48], [3.73, 9.0, 39.48], [3.7, 4.04, 39.36], [1.25, 9.0, 39.36], [4.39, 6.7, 38.75], [0.56, 1.74, 38.75], [2.45, 2.67, 38.29], [2.5, 7.62, 38.29], [0.03, 4.95, 37.92], [4.92, 9.9, 37.92], [3.04, 0.92, 37.46], [1.91, 5.88, 37.46], [3.73, 3.57, 36.85], [1.22, 8.53, 36.85], [1.25, 3.57, 36.73], [3.7, 8.53, 36.73], [0.56, 0.92, 36.12], [4.39, 5.87, 36.12], [2.51, 4.95, 35.66], [2.44, 9.91, 35.66], [4.93, 2.67, 35.29], [0.03, 7.62, 35.29], [1.91, 6.7, 34.83], [3.04, 1.74, 34.83], [1.2, 4.07, 34.23], [3.76, 9.03, 34.23], [3.68, 4.02, 34.06], [1.27, 8.98, 34.06], [4.34, 6.68, 33.5], [0.61, 1.72, 33.5], [2.44, 2.66, 33.02], [2.51, 7.62, 33.02], [4.92, 4.93, 32.66], [0.04, 9.89, 32.65], [3.2, 0.98, 32.12], [1.75, 5.94, 32.12], [3.68, 3.59, 31.47], [1.28, 8.55, 31.47], [1.19, 3.6, 31.61], [3.76, 8.56, 31.61], [0.78, 0.93, 30.83], [4.17, 5.88, 30.83], [2.32, 4.97, 30.34], [2.64, 0.01, 30.34], [0.02, 2.6, 30.13], [4.94, 7.55, 30.13], [1.56, 6.55, 29.4], [3.4, 1.59, 29.4], [1.43, 3.58, 29.15], [3.53, 8.54, 29.15]], "relaxed_positions_A": [[4.95, 4.95, 6.67], [2.49, 2.48, 7.11], [0.0, 4.96, 9.21], [2.48, 4.96, 9.25], [0.01, 2.48, 9.25], [2.48, 2.48, 11.48], [0.0, 0.0, 11.83], [2.48, 2.48, 14.55], [0.0, 0.0, 14.89], [2.48, 2.48, 17.13], [4.96, 2.48, 17.13], [2.48, 4.96, 17.13], [4.96, 4.96, 19.36], [2.48, 2.48, 19.71], [4.96, 4.96, 22.43], [2.48, 2.48, 22.77], [0.07, 9.91, 24.83], [2.55, 9.92, 25.13], [0.03, 2.42, 25.12], [2.5, 2.54, 27.4], [1.17, -0.05, 28.52], [4.95, 9.91, 6.67], [2.49, 7.44, 7.11], [0.0, 9.91, 9.21], [2.48, 9.91, 9.25], [0.01, 7.44, 9.25], [2.48, 7.44, 11.48], [0.0, 4.96, 11.83], [2.48, 7.44, 14.55], [0.0, 4.96, 14.89], [2.48, 7.44, 17.13], [4.96, 7.44, 17.13], [2.48, 9.92, 17.13], [4.96, 9.92, 19.36], [2.48, 7.44, 19.71], [4.96, 9.92, 22.43], [2.48, 7.44, 22.77], [4.91, 4.95, 25.14], [2.43, 4.95, 24.87], [4.99, 7.49, 25.09], [2.52, 7.39, 27.35], [4.64, 4.98, 27.55], [1.48, 4.0, 47.39], [3.75, 8.96, 47.39], [1.01, 1.17, 47.1], [4.21, 6.13, 47.1], [2.63, 5.19, 46.36], [2.59, 0.23, 46.36], [0.41, 2.79, 46.17], [4.82, 7.75, 46.17], [1.8, 6.91, 45.78], [3.43, 1.95, 45.78], [1.45, 4.22, 44.87], [3.78, 9.17, 44.87], [3.94, 4.19, 45.02], [1.29, 9.15, 45.02], [4.32, 6.8, 44.38], [0.9, 1.84, 44.38], [2.69, 2.86, 43.88], [2.53, 7.82, 43.88], [0.17, 5.13, 43.49], [5.05, 10.09, 43.49], [3.24, 1.12, 43.0], [1.99, 6.08, 43.0], [3.9, 3.78, 42.44], [1.33, 8.73, 42.44], [1.42, 3.73, 42.27], [3.8, 8.69, 42.27], [0.7, 1.1, 41.68], [4.53, 6.06, 41.68], [2.64, 5.14, 41.22], [2.58, 10.09, 41.22], [5.06, 2.86, 40.85], [0.16, 7.81, 40.85], [2.04, 6.88, 40.38], [3.18, 1.93, 40.39], [1.36, 4.23, 39.78], [3.86, 9.19, 39.78], [3.84, 4.23, 39.66], [1.39, 9.19, 39.66], [4.52, 6.89, 39.05], [0.7, 1.93, 39.05], [2.58, 2.85, 38.59], [2.64, 7.81, 38.59], [0.17, 5.14, 38.22], [5.06, 10.09, 38.22], [3.18, 1.1, 37.76], [2.05, 6.06, 37.76], [3.87, 3.76, 37.15], [1.36, 8.72, 37.15], [1.39, 3.76, 37.03], [3.84, 8.72, 37.03], [0.7, 1.1, 36.42], [4.53, 6.06, 36.42], [2.64, 5.14, 35.96], [2.58, 10.09, 35.96], [5.06, 2.86, 35.59], [0.16, 7.81, 35.59], [2.04, 6.88, 35.13], [3.18, 1.93, 35.13], [1.31, 4.27, 34.55], [3.89, 9.22, 34.54], [3.79, 4.2, 34.36], [1.42, 9.18, 34.37], [4.49, 6.89, 33.8], [0.75, 1.91, 33.84], [2.58, 2.78, 33.31], [2.67, 7.84, 33.31], [5.04, 5.12, 32.98], [0.19, 10.08, 32.93], [3.4, 1.17, 32.39], [1.89, 6.16, 32.43], [3.81, 3.75, 31.79], [1.47, 8.74, 31.78], [1.33, 3.82, 31.97], [3.95, 8.72, 31.87], [1.04, 1.19, 31.28], [4.33, 6.02, 31.07], [2.45, 5.14, 30.73], [2.79, 0.11, 30.47], [0.18, 2.73, 30.52], [5.17, 7.75, 30.42], [1.68, 6.6, 29.64], [3.65, 1.73, 29.64], [1.58, 3.72, 29.5], [3.71, 8.52, 29.39]], "largest_force_eV_per_A": 0.069}, "notes_on_the_results": {"warnings": ["HfO₂'s bare levels, and so the dipole, are those of its partly filled plane, and may be far from a real surface's. So may the line-up, where the crystals hardly bond.", "The joined cell has rearranged, moving an atom of S in Ba₂ZrS₄ by 1.5 Å, and another search could end elsewhere.", "The crystals have begun to react or mix, and the values include that. These atoms have lost at least half of their shortest bonds to their own crystal, and are bonded to the other: 1 S of Ba₂ZrS₄ (from Zr to Hf)."]}, "run_times": ["structure search with the learned potential PET-MAD and D3 (126 atoms): 312 s on 16 vCPUs (AMD EPYC).", "r²SCAN+rVV10 potentials and edges of a bulk crystal in our DFT code, 2 runs (7 to 24 atoms): 7 to 12 s each on 16 vCPUs (AMD EPYC, Intel Xeon).", "HSE06 band edges of a bulk crystal in our DFT code (7 atoms): 10 s on 16 vCPUs (AMD EPYC).", "HSE06 band edges of a bulk crystal in our DFT code (24 atoms): 25 s on 60 vCPUs (AMD EPYC).", "r²SCAN+rVV10 relaxation of a slab in our DFT code, 3 runs (42 to 126 atoms): 16 to 1,461 s each on 16 vCPUs (AMD EPYC, Intel Xeon).", "r²SCAN+rVV10 single point of a slab in our DFT code, 3 runs (42 to 126 atoms): 12 to 173 s each on 16 vCPUs (AMD EPYC, Intel Xeon)."]}